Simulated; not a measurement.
{"formula": "SrY2Ni9", "space_group": "R-3m", "property": "orbital make-up of the electronic states", "method": {"name": "r²SCAN, with Löwdin's projections of the states", "program": "our DFT code", "known_error": "In our tests on 61 crystals, our DFT code and VASP agreed within 0.05 eV on a centre and 1 point on a share nine times in ten, but another choice of orbitals often changes a share by 10 to 60% of itself, and typically moves a centre by 0.1 eV, or by 0.3 for an early metal's d and 0.7 for a metal's p."}, "notes": ["Our DFT code projects the states on free atoms' orbitals, made orthogonal by Löwdin's method, and our own script averages over energy, so counts and shares are approximate.", "A shell's centre is the mean energy of the middle 80% of its filled states, over all its element's atoms, and its marks are the means around their 10% and 90% points. Its count includes its share of the bonds, so a formally empty shell has one too.", "Energies are from the Fermi level, and states are counted down to −12 eV, or −17 for Y 4d. A shell may have gaps between its marks, so its centre is a mean and needn't be a level. Weight in a distant band can pull a mark far out, and the centre too.", "Densities of states are of both spins, and are converged to about 5%, except beside narrow peaks and in dips. Those at the Fermi level are averaged over about 0.1 eV, so beside a steep edge they take in its tail.", "The rest of the states lies in shells that aren't named, such as most elements' outer s, or in no orbital, as between the atoms. Most metals' empty p shells aren't projected on, so their neighbours' counts and shares take in part of that weight.", "The empty d shell of Sr is projected on for the shares, and not for the counts.", "The d shells of Sr and Y are wide enough to take in part of the neighbours' states, so their weight in the filled states and at the Fermi level can be too high."], "caution": "The crystal's structure or ground state is in some doubt; see the notes after the results.", "values": {"filled_shells": {"Y 4d": {"electrons_per_atom": 2.3, "centre_eV": -2.58, "lower_mark_eV": -4.5, "upper_mark_eV": -0.9}, "Ni 3d": {"electrons_per_atom": 8.9, "centre_eV": -1.87, "lower_mark_eV": -3.2, "upper_mark_eV": -0.6}}, "states_at_the_fermi_level_per_eV_per_atom": 0.72, "mean_states_per_eV_per_atom_in_ranges_from_the_fermi_level": {"−1.5 to 0 eV": 1.87, "−0.3 to 0 eV": 0.73, "0 to 0.3 eV": 0.83, "0 to 1.5 eV": 0.6}, "shares_at_the_fermi_level_percent": {"Ni 3d": 71, "Y 4d": 8, "Sr 4d": 3, "the rest": 17}, "states_at_the_fermi_level_per_eV_per_atom_of_its_element": {"Sr 4d": 0.28, "Y 4d": 0.37, "Ni 3d": 0.69}}, "structure": {"cell": {"a": 5.01, "c": 24.013}, "sites": [["Sr", "3a", 0, 0, 0], ["Y", "6c", 0, 0, 0.1391], ["Ni", "3b", 0, 0, 0.5], ["Ni", "6c", 0, 0, 0.3325], ["Ni", "18h", 0.1662, 0.8338, 0.2508]], "relaxed_in": "r²SCAN", "starting_structure": "a guess, made by putting other elements into a known structure and scaling its cell"}, "ground_state": {"method": "r²SCAN", "program": "our DFT code", "energy_above_hull_meV_per_atom": 74, "magnetic_order": "ferromagnetic"}, "notes_on_the_results": {"notes": ["Within 1.5 eV of the Fermi level the density of states, per eV and atom and averaged over about 0.1 eV, is highest (2.91) at −1.00 eV. Within 1.5 eV of the Fermi level it is lowest (0.43) at +0.50 eV.", "The remaining notes are on the crystal's structure and ground state.", "DFT often gives a metal weak moments that the real one lacks, so this one's may not be real."]}, "run_times": {"this_property": ["Our DFT code, r²SCAN single point with density of states, 2 runs (12 atoms, 8×8×8 k-mesh, 15×15×15 k-mesh for the density of states, spin-polarised): 68 to 71 s each on 16 vCPUs (AMD EPYC).", "Of these, the runs added for the analysis of the shells (methods run: r²SCAN) used 19 vCPU-minutes.", "Of these, the runs added for the analysis of the Fermi level (methods run: r²SCAN) used 18 vCPU-minutes.", "A calculation may also rest on runs that weren't added for it."]}}